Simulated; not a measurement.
{"formula": "TaHPo2", "space_group": "R3m", "property": "band gap", "method": {"name": "HSE06, without phonons or spin–orbit coupling, but for the values that name the coupling", "program": "dft", "known_error": "We have no test against measurement on compounds of Po or At, and in our tests on 56 of Tl, Pb or Bi, HSE06 without spin–orbit coupling missed the measured gap by 0.5 eV on average, and was usually too wide."}, "notes": ["HSE06's band edges were sought on its k-mesh, at points where the ground state's bands lie at or near their edges, and where its own levels pointed to a narrower gap. So a place that symmetry doesn't fix is usually taken from those bands, and is only rough.", "The change that spin–orbit coupling makes to the gap is from HSE06 made self-consistent with it.", "In our tests on 16 gaps under 4 eV, HSE06 with the coupling was 0.2 eV narrower than measured on average, and it can be 1 eV narrower in an ionic crystal.", "Coordinates of k are in the reciprocal axes of the conventional cell.", "The remaining notes are on the crystal's structure and ground state.", "Nearly all the compounds of Po from which the hull is built are copies of like elements' compounds, so a missing competing phase is likelier than usual."], "values": {"band_gap_eV": 1.38, "gap_type": "indirect", "valence_top_at": "zone-boundary point k = (0, 0, 1.5)", "conduction_bottom_at": "near k = (0.19, 0.19, 0)", "least_direct_gap_eV": 1.89, "least_direct_gap_at": "near k = (0.18, 0.18, 0)", "band_gap_with_spin_orbit_eV": 0.94, "least_direct_gap_with_spin_orbit_eV": 1.39}, "structure": {"cell": {"a": 3.674, "c": 22.647}, "sites": [["Ta", "3a", 0, 0, 0], ["H", "3a", 0, 0, 0.3331], ["Po", "3a", 0, 0, 0.5782], ["Po", "3a", 0, 0, 0.7549]], "relaxed_in": "r²SCAN+rVV10", "starting_structure": "a guess, made by putting other elements into another crystal's structure, with its cell estimated from like compounds, by learned potentials and a fit to DFT's volumes"}, "ground_state": {"method": "r²SCAN+rVV10", "program": "dft", "energy_above_hull_meV_per_atom": 0, "band_gap_eV": 1.09, "band_gap_with_spin_orbit_eV": 0.71, "magnetic_order": "none"}, "run_times": {"this_property": ["HSE06 single point with band energies, 2 runs (4 atoms, bands at 4 k-points): 15 s (49 k-points) and 39 s (200 k-points) on 16 vCPUs (Intel Xeon).", "HSE06+SOC single point with band energies (4 atoms, 49 k-points, bands at 4 k-points): 61 s on 16 vCPUs (AMD EPYC).", "Together these used 31 vCPU-minutes."]}}